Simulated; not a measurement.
{"series": "The 180° wall on (21-30), an IDB* with a kink every 2½ cells, whose step moves those kinks, in bulk BeO that is strained across its polar axis", "what_changes": "the biaxial strain", "about": "These values are gathered from the members' own records, and the series may have further members that aren't given here. A pair of members is compared in the methods that have both. The methods disagree on it if two put it in opposite orders, each by more than any stated margin, and it's otherwise too close to tell if one is within that margin. Signs are counted likewise. A percentage is null where the mean size is within the margin. Agreement between methods doesn't show that they're right.", "quantities": [{"quantity": "the wall's energy, in mJ/m²", "methods_and_checks": ["Plane-wave PAW DFT at 0 K in the DFT code. r²SCAN+rVV10, r²SCAN and PBEsol each have their own structures, and the LDA and HSE06 are single points on the first's, scaled to their own lattices. No directly measured wall energy was found to check these against."], "members": [{"member": "−4%", "r²SCAN+rVV10": 307.4, "r²SCAN": 286.6, "PBEsol": 302.7, "LDA": 339.5, "HSE06": 278.9}, {"member": "−2%", "r²SCAN+rVV10": 282.2, "r²SCAN": 263.6, "PBEsol": 276.1, "LDA": 309.2, "HSE06": 254.8}, {"member": "0%", "r²SCAN+rVV10": 258.3, "r²SCAN": 241.8, "PBEsol": 251.0, "LDA": 281.2, "HSE06": 233.2}, {"member": "+2%", "r²SCAN+rVV10": 236.2, "r²SCAN": 221.7, "PBEsol": 227.7, "LDA": 254.7, "HSE06": 212.9}, {"member": "+4%", "r²SCAN+rVV10": 216.3, "r²SCAN": 203.4, "PBEsol": 207.1, "LDA": 231.0, "HSE06": 194.4}], "agreement": {"margin": 2.0, "all methods": {"on_each_member's_sign": {"agree": 5, "disagree": 0}, "on_each_pair's_order": {"agree": 10, "disagree": 0}}, "r²SCAN against r²SCAN+rVV10": {"on_each_member's_sign": {"agree": 5, "disagree": 0}, "on_each_pair's_order": {"agree": 10, "disagree": 0}, "mean_difference": -16.7, "mean_absolute_difference_as_percent_of_the_mean_size": 6.4, "mean_absolute_difference_in_changes_between_members_as_percent_of_their_mean_size": 8.7}, "PBEsol against r²SCAN+rVV10": {"on_each_member's_sign": {"agree": 5, "disagree": 0}, "on_each_pair's_order": {"agree": 10, "disagree": 0}, "mean_difference": -7.16, "mean_absolute_difference_as_percent_of_the_mean_size": 2.8, "mean_absolute_difference_in_changes_between_members_as_percent_of_their_mean_size": 5.0}, "LDA against r²SCAN+rVV10": {"on_each_member's_sign": {"agree": 5, "disagree": 0}, "on_each_pair's_order": {"agree": 10, "disagree": 0}, "mean_difference": 23.0, "mean_absolute_difference_as_percent_of_the_mean_size": 8.9, "mean_absolute_difference_in_changes_between_members_as_percent_of_their_mean_size": 19.0}, "HSE06 against r²SCAN+rVV10": {"on_each_member's_sign": {"agree": 5, "disagree": 0}, "on_each_pair's_order": {"agree": 10, "disagree": 0}, "mean_difference": -25.2, "mean_absolute_difference_as_percent_of_the_mean_size": 9.7, "mean_absolute_difference_in_changes_between_members_as_percent_of_their_mean_size": 7.6}}}, {"quantity": "the barrier to one step of the whole wall, in mJ/m²", "methods_and_checks": ["Plane-wave PAW DFT at 0 K in the DFT code. r²SCAN+rVV10, r²SCAN and PBEsol each have their own structures, and the LDA and HSE06 are single points on the first's, scaled to their own lattices. These barriers are for a periodic cell, and none has been checked against a measurement. In AlN eight defects' effects on one changed by 100% of their mean size, on average, in a cell of twice the area."], "members": [{"member": "−4%", "r²SCAN+rVV10": 256.6, "r²SCAN": 252.2, "PBEsol": 247.3, "LDA": 271.7, "HSE06": 254.0}, {"member": "−2%", "r²SCAN+rVV10": 221.4, "r²SCAN": 218.3, "PBEsol": 211.4, "LDA": 231.7, "HSE06": 219.5}, {"member": "0%", "r²SCAN+rVV10": 195.3, "r²SCAN": 193.3, "PBEsol": 184.8, "LDA": 201.3, "HSE06": 194.5}, {"member": "+2%", "r²SCAN+rVV10": 176.0, "r²SCAN": 175.1, "PBEsol": 164.5, "LDA": 178.0, "HSE06": 175.9}, {"member": "+4%", "r²SCAN+rVV10": 162.0, "r²SCAN": 162.1, "PBEsol": 149.2, "LDA": 160.2, "HSE06": 162.5}], "agreement": {"margin": 2.0, "all methods": {"on_each_member's_sign": {"agree": 5, "disagree": 0}, "on_each_pair's_order": {"agree": 10, "disagree": 0}}, "r²SCAN against r²SCAN+rVV10": {"on_each_member's_sign": {"agree": 5, "disagree": 0}, "on_each_pair's_order": {"agree": 10, "disagree": 0}, "mean_difference": -2.06, "mean_absolute_difference_as_percent_of_the_mean_size": 1.0, "mean_absolute_difference_in_changes_between_members_as_percent_of_their_mean_size": 4.8}, "PBEsol against r²SCAN+rVV10": {"on_each_member's_sign": {"agree": 5, "disagree": 0}, "on_each_pair's_order": {"agree": 10, "disagree": 0}, "mean_difference": -10.8, "mean_absolute_difference_as_percent_of_the_mean_size": 5.3, "mean_absolute_difference_in_changes_between_members_as_percent_of_their_mean_size": 3.6}, "LDA against r²SCAN+rVV10": {"on_each_member's_sign": {"agree": 5, "disagree": 0}, "on_each_pair's_order": {"agree": 10, "disagree": 0}, "mean_difference": 6.32, "mean_absolute_difference_as_percent_of_the_mean_size": 3.5, "mean_absolute_difference_in_changes_between_members_as_percent_of_their_mean_size": 17.9}, "HSE06 against r²SCAN+rVV10": {"on_each_member's_sign": {"agree": 5, "disagree": 0}, "on_each_pair's_order": {"agree": 10, "disagree": 0}, "mean_difference": -0.98, "mean_absolute_difference_as_percent_of_the_mean_size": 0.6, "mean_absolute_difference_in_changes_between_members_as_percent_of_their_mean_size": 3.4}}}]}